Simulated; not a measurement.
{"material": "Fm-3m Al(100) on P-42m AgIn₅Se₈(001)", "family": "metals on semiconductors and insulators", "design": {"substrate": "AgIn5Se8", "film": "Al", "fit": 1}, "method": "One abrupt interface between two stoichiometric slabs in vacuum, at 0 K, with the film strained to the substrate. Each crystal was relaxed beforehand in r²SCAN+rVV10 in VASP. The learned potential PET-MAD ranked its faces and endings, and with D3 chose the arrangement, and but for a ferromagnet set the film's thinning and inner displacements and each slab's far face, which DFT holds as they are. r²SCAN+rVV10 in our DFT code (PAW, 480 eV, dipole correction) relaxed up to 6 Å on each side of the interface, and the same atoms of each slab alone, for up to three pairs of endings. The values are those of the pair with the highest work of separation less what its two cuts cost in the potential. Band edges are those of the unstrained bulk crystals in HSE06, plus any spin–orbit shift from r²SCAN in VASP, lined up by the atoms' potentials in each slab's middle, and followed to the interface along any field there.", "check_against_measurements": {"summary": "The barriers were compared with published measurements on 249 pairs, whatever face was measured and with a pair's two barriers related by its measured gap, and were 0.45 eV off for electrons and 0.53 for holes (root mean square), with the largest misses on wide gaps. Their differences between two substrates under one metal beat predicting none, though for electrons only narrowly without the gaps of over 5 eV, but those between two metals on one substrate didn't: they were 0.44 eV off against 0.38, though 70% of those measured at 0.2 eV or more had the right sign. The works were compared with those of 62 pairs, mostly from liquid drops on ceramics or glass and then raised by 28% (the median by which the solid metals' calculated surface energies exceed their liquids' measured surface tensions), and were 0.76 J/m² too high on average, most of all on nitrides, SiC and diamond, and their differences were worse than predicting none (1.04 against 0.54 J/m²). The dipole is unchecked. Where two metals' barriers were calculated to differ by 0.65 eV or more, the measured difference was typically a third of that, so a ranking of metals is the calculation's, and may not hold in real contacts. The 25 electron barriers that were calculated at 0.6 eV or less, with 1.5 eV or more for holes, were 0.5 eV too low on average. About a fifth of the library was added after this comparison: most of its magnets, ordered alloys and semimetals, every crystal of over 24 atoms, and those with Pr, Nd or a noble gas. Eleven electron barriers with those metals, seven of them Cr's, were then 0.77 eV off, or 0.43 without Cr on BN, which was 2.2 eV too low. Three more were stopped unfinished.", "properties": {"electron barrier": {"bar": "missed, with an error in a change of substrate of 0.63 eV, against a bar of 0.40 and 1.31 for predicting no change", "least_change_taken_as_resolved": "0.65 eV"}, "hole barrier": {"bar": "missed, with an error in a change of substrate of 0.80 eV, against a bar of 0.40 and 1.71 for predicting no change", "least_change_taken_as_resolved": "0.8 eV"}}, "failed": {"a barrier's change between two metals on one substrate": "an error of 0.44 eV, against a bar of 0.40 and 0.38 for predicting no change", "work of separation": "an error in a change of 1.04 J/m², against a bar of 0.45 and 0.54 for predicting no change"}}, "warnings": ["AgIn₅Se₈'s bare levels, and so the dipole, are those of its partly filled plane, and may be far from a real surface's.", "Nothing tests whether the two crystals would react, or whether this interface could be grown. Other faces, endings or oxygen contents can give very different values."], "caution": "Some of these results are doubtful; see the notes after them.", "substrate": {"formula": "AgIn5Se8", "space_group": "P-42m", "lattice_lengths_A": [5.809, 5.809, 11.733], "face": "(001)", "cells_in_the_ending": 2, "outer_planes_before_relaxing": "Ag, Se₄ at 1.4 Å, In₄ at 2.9 Å", "hse06_gap_eV": 1.18, "spin_orbit_coupling_included": true, "bare_ionisation_energy_eV": 6.03, "bare_electron_affinity_eV": 4.85}, "film": {"formula": "Al", "space_group": "Fm-3m", "lattice_lengths_A": [3.978, 3.978, 3.978], "face": "(100)", "cells_in_the_ending": 1, "outer_planes_before_relaxing": "Al, Al at 2.0 Å", "bare_work_function_eV": 4.31}, "fit": "17 cells of Al(100) on 4 of AgIn₅Se₈(001), with [053] along [010], in 135.0 Å² and 214 atoms; the film is strained by +0.2% and +0.2% in the plane and −0.1% along its normal", "values": {"electron_barrier_eV": -0.1, "hole_barrier_eV": 1.28, "work_of_separation_J_per_m2": 0.59, "shortest_distance_across_A": 2.59, "interface_dipole_eV": -0.44}, "standard_errors": {"electron_barrier_eV": 0.2, "hole_barrier_eV": 0.2}, "definitions": {"electron_barrier_eV": "The substrate's conduction edge less the Fermi level.", "hole_barrier_eV": "The Fermi level less the substrate's valence edge.", "work_of_separation_J_per_m2": "The energy to part the interface into two relaxed slabs, with the film still strained.", "shortest_distance_across_A": "The shortest distance between an atom of the substrate and one of the film.", "interface_dipole_eV": "How far joining raises the film's levels against the substrate's, from where a common vacuum level puts them.", "standard_errors": "Rough allowances for tied endings, a field in a slab or charge in r²SCAN's bands. They aren't statistical, and leave out the method's own error."}, "search": ["the learned potential PET-MAD, with D3's dispersion, relaxed 32 placings, and has a work of separation of 0.65 J/m² for this one", "AgIn₅Se₈(001) is made neutral by a partly filled outer plane, and ends, before relaxing and in 2 cells of its face, in Ag, Se₄ at 1.4 Å, In₄ at 2.9 Å"], "other_endings": [], "bonding": "shortest distance across 2.59 Å (Al–Ag, the film's atom first); contacts within 1.17 times their covalent radii and 0.7 Å of both atoms' shortest: Al–Ag 5.9 per nm² at 2.59–2.74 Å", "structure": {"cell_A": [[0.0, 11.618, 0.0], [-11.618, 0.0, 0.0], [0.0, 0.0, 48.0]], "symbols": "Ag Se Se Se Se In In In In Se Se Se Se In In Se Se Se Se In In In In Se Se Se Se Ag Ag Se Se Se Se In In In In Se Se Se Se In In Se Se Se Se In In In In Se Se Se Se Ag Ag Se Se Se Se In In In In Se Se Se Se In In Se Se Se Se In In In In Se Se Se Se Ag Ag Se Se Se Se In In In In Se Se Se Se In In Se Se Se Se In In In In Se Se Se Se Ag Al Al Al Al Al Al Al Al Al Al Al Al Al Al Al Al Al Al Al Al Al Al Al Al Al Al Al Al Al Al Al Al Al Al Al Al Al Al Al Al Al Al Al Al Al Al Al Al Al Al Al Al Al Al Al Al Al Al Al Al Al Al Al Al Al Al Al Al Al Al Al Al Al Al Al Al Al Al Al Al Al Al Al Al Al Al Al Al Al Al Al Al Al Al Al Al Al Al Al Al Al Al", "substrate_atoms": 112, "positions_from_the_learned_potential_A": [[-0.0, 0.0, 7.04], [-1.73, 1.73, 7.24], [-4.37, 4.37, 7.18], [-7.25, 1.46, 7.18], [-9.89, 4.08, 7.24], [-11.62, 2.91, 8.78], [-3.01, 11.6, 8.74], [-5.81, 2.91, 8.68], [-8.6, 0.02, 8.74], [-1.34, 4.53, 10.41], [-4.52, 1.35, 10.44], [-7.1, 4.46, 10.44], [-10.28, 1.29, 10.41], [-2.9, 2.9, 11.75], [-8.71, 2.9, 11.75], [-1.31, 1.31, 13.05], [-4.5, 4.5, 13.05], [-7.11, 1.31, 13.05], [-10.31, 4.5, 13.05], [-2.9, 0.0, 14.74], [0.0, 2.9, 14.74], [-8.71, 0.0, 14.74], [-5.81, 2.9, 14.74], [-1.6, 4.21, 16.25], [-4.21, 1.6, 16.25], [-7.41, 4.21, 16.25], [-10.02, 1.6, 16.25], [0.0, 0.0, 17.61], [-5.81, 0.0, 17.61], [-1.6, 1.6, 18.98], [-4.21, 4.21, 18.98], [-7.41, 1.6, 18.98], [-10.02, 4.21, 18.98], [0.0, 2.9, 20.49], [-2.9, 0.0, 20.49], [-5.81, 2.9, 20.49], [-8.71, 0.0, 20.49], [-1.31, 4.5, 22.17], [-4.5, 1.31, 22.17], [-7.11, 4.5, 22.17], [-10.31, 1.31, 22.17], [-2.9, 2.9, 23.48], [-8.71, 2.9, 23.48], [-1.27, 1.35, 24.85], [-4.46, 4.55, 24.8], [-7.16, 1.25, 24.8], [-10.35, 4.45, 24.85], [-2.79, 11.58, 26.51], [-0.0, 2.9, 26.62], [-8.74, 0.03, 26.54], [-5.81, 2.91, 26.34], [-1.4, 4.46, 28.2], [-4.07, 1.78, 27.87], [-7.58, 4.0, 27.86], [-10.24, 1.33, 28.19], [-5.41, 0.02, 29.25], [-0.0, 5.81, 7.04], [-1.73, 7.54, 7.24], [-4.37, 10.18, 7.18], [-7.25, 7.27, 7.18], [-9.89, 9.89, 7.24], [-11.62, 8.72, 8.78], [-3.01, 5.8, 8.74], [-5.81, 8.72, 8.68], [-8.6, 5.83, 8.74], [-1.34, 10.34, 10.41], [-4.52, 7.16, 10.44], [-7.1, 10.27, 10.44], [-10.28, 7.1, 10.41], [-2.9, 8.71, 11.75], [-8.71, 8.71, 11.75], [-1.31, 7.11, 13.05], [-4.5, 10.31, 13.05], [-7.11, 7.11, 13.05], [-10.31, 10.31, 13.05], [-2.9, 5.81, 14.74], [0.0, 8.71, 14.74], [-8.71, 5.81, 14.74], [-5.81, 8.71, 14.74], [-1.6, 10.02, 16.25], [-4.21, 7.41, 16.25], [-7.41, 10.02, 16.25], [-10.02, 7.41, 16.25], [0.0, 5.81, 17.61], [-5.81, 5.81, 17.61], [-1.6, 7.41, 18.98], [-4.21, 10.02, 18.98], [-7.41, 7.41, 18.98], [-10.02, 10.02, 18.98], [0.0, 8.71, 20.49], [-2.9, 5.81, 20.49], [-5.81, 8.71, 20.49], [-8.71, 5.81, 20.49], [-1.31, 10.31, 22.17], [-4.5, 7.11, 22.17], [-7.11, 10.31, 22.17], [-10.31, 7.11, 22.17], [-2.9, 8.71, 23.48], [-8.71, 8.71, 23.48], [-1.32, 7.2, 24.94], [-4.45, 10.32, 24.87], [-7.17, 7.1, 24.87], [-10.3, 10.24, 24.94], [-2.88, 5.77, 26.54], [-0.01, 8.72, 26.69], [-8.84, 5.85, 26.5], [-5.81, 8.71, 26.45], [-1.54, 10.15, 28.27], [-4.37, 7.28, 28.05], [-7.28, 10.12, 28.04], [-10.11, 7.26, 28.27], [-6.27, 5.78, 29.26], [-3.8, 6.32, 40.96], [-5.51, 7.34, 38.93], [-3.8, 6.32, 36.92], [-5.5, 7.34, 34.9], [-3.78, 6.31, 32.91], [-5.48, 7.42, 31.05], [-1.07, 7.0, 40.96], [-2.78, 8.02, 38.93], [-1.07, 7.0, 36.92], [-2.75, 8.02, 34.91], [-1.07, 6.98, 32.89], [-2.74, 7.98, 30.85], [-9.96, 7.68, 40.96], [-0.05, 8.71, 38.93], [-9.95, 7.68, 36.92], [-0.04, 8.71, 34.89], [-9.98, 7.68, 32.87], [-0.05, 8.7, 30.91], [-7.22, 8.37, 40.96], [-8.93, 9.39, 38.93], [-7.22, 8.37, 36.92], [-8.95, 9.4, 34.91], [-7.27, 8.34, 32.97], [-8.97, 9.43, 30.85], [-3.12, 3.58, 40.96], [-4.83, 4.61, 38.93], [-3.12, 3.58, 36.92], [-4.82, 4.6, 34.92], [-3.06, 3.56, 32.91], [-4.71, 4.53, 30.96], [-0.39, 4.26, 40.96], [-2.1, 5.29, 38.93], [-0.38, 4.27, 36.92], [-2.09, 5.28, 34.9], [-0.37, 4.28, 32.84], [-2.04, 5.3, 30.8], [-9.27, 4.95, 40.96], [-10.98, 5.97, 38.93], [-9.27, 4.95, 36.92], [-10.98, 5.97, 34.88], [-9.26, 4.98, 32.86], [-10.92, 6.0, 30.73], [-6.54, 5.63, 40.96], [-8.25, 6.66, 38.93], [-6.54, 5.63, 36.92], [-8.26, 6.64, 34.92], [-6.52, 5.61, 32.92], [-8.2, 6.73, 30.91], [-2.44, 0.85, 40.96], [-4.15, 1.87, 38.93], [-2.44, 0.85, 36.92], [-4.13, 1.88, 34.88], [-2.44, 0.82, 32.86], [-4.12, 1.86, 30.83], [-11.32, 1.53, 40.96], [-1.41, 2.56, 38.93], [-11.32, 1.53, 36.92], [-1.39, 2.55, 34.89], [-11.34, 1.52, 32.84], [-1.4, 2.48, 30.84], [-8.59, 2.21, 40.96], [-10.3, 3.24, 38.93], [-8.59, 2.22, 36.92], [-10.31, 3.25, 34.89], [-8.65, 2.23, 32.91], [-10.31, 3.31, 30.84], [-5.85, 2.9, 40.96], [-7.56, 3.92, 38.93], [-5.85, 2.9, 36.92], [-7.57, 3.92, 34.88], [-5.86, 2.9, 32.88], [-7.58, 3.93, 30.83], [-1.75, 9.73, 40.96], [-3.46, 10.76, 38.93], [-1.75, 9.73, 36.92], [-3.45, 10.77, 34.92], [-1.74, 9.74, 32.87], [-3.5, 10.68, 30.91], [-10.64, 10.42, 40.96], [-0.73, 11.44, 38.93], [-10.64, 10.42, 36.92], [-0.73, 11.45, 34.88], [-10.65, 10.44, 32.88], [-0.78, 11.41, 30.72], [-7.91, 11.1, 40.96], [-9.61, 0.51, 38.93], [-7.9, 11.1, 36.92], [-9.62, 0.52, 34.9], [-7.94, 11.11, 32.91], [-9.67, 0.49, 30.79], [-5.17, 0.16, 40.96], [-6.88, 1.19, 38.93], [-5.17, 0.17, 36.92], [-6.88, 1.2, 34.92], [-5.18, 0.19, 32.92], [-7.0, 1.26, 30.96], [-4.49, 9.05, 40.96], [-6.2, 10.07, 38.93], [-4.49, 9.05, 36.92], [-6.2, 10.08, 34.9], [-4.44, 9.08, 32.98], [-6.24, 10.0, 31.05]], "relaxed_positions_A": [[-0.0, 0.0, 7.04], [-1.73, 1.73, 7.24], [-4.37, 4.37, 7.18], [-7.25, 1.46, 7.18], [-9.89, 4.08, 7.24], [-11.62, 2.91, 8.78], [-3.01, 11.6, 8.74], [-5.81, 2.91, 8.68], [-8.6, 0.02, 8.74], [-1.34, 4.53, 10.41], [-4.52, 1.35, 10.44], [-7.1, 4.46, 10.44], [-10.28, 1.29, 10.41], [-2.9, 2.9, 11.75], [-8.71, 2.9, 11.75], [-1.31, 1.31, 13.05], [-4.5, 4.5, 13.05], [-7.11, 1.31, 13.05], [-10.31, 4.5, 13.05], [-2.9, 0.0, 14.74], [0.0, 2.9, 14.74], [-8.71, 0.0, 14.74], [-5.81, 2.9, 14.74], [-1.6, 4.21, 16.25], [-4.21, 1.6, 16.25], [-7.41, 4.21, 16.25], [-10.02, 1.6, 16.25], [0.0, 0.0, 17.61], [-5.81, 0.0, 17.61], [-1.6, 1.6, 18.98], [-4.21, 4.21, 18.98], [-7.41, 1.6, 18.98], [-10.02, 4.21, 18.98], [0.0, 2.9, 20.49], [-2.9, 0.0, 20.49], [-5.81, 2.9, 20.49], [-8.71, 0.0, 20.49], [-1.31, 4.5, 22.17], [-4.5, 1.31, 22.17], [-7.11, 4.5, 22.17], [-10.31, 1.31, 22.17], [-2.9, 2.9, 23.48], [-8.71, 2.9, 23.48], [-1.26, 1.35, 24.75], [-4.48, 4.55, 24.73], [-7.14, 1.25, 24.73], [-10.37, 4.46, 24.75], [-2.81, 11.58, 26.38], [-0.0, 2.9, 26.54], [-8.75, 0.03, 26.46], [-5.81, 2.91, 26.3], [-1.34, 4.5, 28.06], [-4.06, 1.75, 27.77], [-7.58, 4.05, 27.76], [-10.29, 1.3, 28.05], [-5.39, 0.09, 29.33], [-0.0, 5.81, 7.04], [-1.73, 7.54, 7.24], [-4.37, 10.18, 7.18], [-7.25, 7.27, 7.18], [-9.89, 9.89, 7.24], [-11.62, 8.72, 8.78], [-3.01, 5.8, 8.74], [-5.81, 8.72, 8.68], [-8.6, 5.83, 8.74], [-1.34, 10.34, 10.41], [-4.52, 7.16, 10.44], [-7.1, 10.27, 10.44], [-10.28, 7.1, 10.41], [-2.9, 8.71, 11.75], [-8.71, 8.71, 11.75], [-1.31, 7.11, 13.05], [-4.5, 10.31, 13.05], [-7.11, 7.11, 13.05], [-10.31, 10.31, 13.05], [-2.9, 5.81, 14.74], [0.0, 8.71, 14.74], [-8.71, 5.81, 14.74], [-5.81, 8.71, 14.74], [-1.6, 10.02, 16.25], [-4.21, 7.41, 16.25], [-7.41, 10.02, 16.25], [-10.02, 7.41, 16.25], [0.0, 5.81, 17.61], [-5.81, 5.81, 17.61], [-1.6, 7.41, 18.98], [-4.21, 10.02, 18.98], [-7.41, 7.41, 18.98], [-10.02, 10.02, 18.98], [0.0, 8.71, 20.49], [-2.9, 5.81, 20.49], [-5.81, 8.71, 20.49], [-8.71, 5.81, 20.49], [-1.31, 10.31, 22.17], [-4.5, 7.11, 22.17], [-7.11, 10.31, 22.17], [-10.31, 7.11, 22.17], [-2.9, 8.71, 23.48], [-8.71, 8.71, 23.48], [-1.31, 7.15, 24.81], [-4.49, 10.33, 24.76], [-7.13, 7.1, 24.75], [-10.31, 10.28, 24.8], [-2.87, 5.78, 26.46], [-0.0, 8.72, 26.53], [-8.82, 5.85, 26.38], [-5.81, 8.71, 26.39], [-1.58, 10.07, 28.03], [-4.43, 7.21, 27.95], [-7.2, 10.2, 27.94], [-10.05, 7.35, 28.03], [-6.29, 5.72, 29.32], [-3.8, 6.32, 41.16], [-5.51, 7.34, 39.13], [-3.8, 6.32, 37.12], [-5.49, 7.34, 35.13], [-3.77, 6.31, 33.06], [-5.46, 7.4, 31.12], [-1.07, 7.0, 41.16], [-2.78, 8.03, 39.13], [-1.06, 7.0, 37.12], [-2.76, 8.02, 35.12], [-1.06, 6.98, 33.05], [-2.73, 7.99, 30.98], [-9.95, 7.68, 41.16], [-0.04, 8.71, 39.13], [-9.95, 7.68, 37.12], [-0.04, 8.71, 35.12], [-9.96, 7.69, 33.05], [-0.04, 8.71, 31.01], [-7.22, 8.37, 41.16], [-8.93, 9.39, 39.13], [-7.22, 8.37, 37.12], [-8.94, 9.4, 35.12], [-7.24, 8.35, 33.11], [-8.97, 9.42, 30.99], [-3.12, 3.58, 41.16], [-4.83, 4.61, 39.13], [-3.11, 3.58, 37.12], [-4.81, 4.61, 35.13], [-3.07, 3.57, 33.08], [-4.69, 4.54, 31.05], [-0.38, 4.27, 41.16], [-2.09, 5.29, 39.13], [-0.38, 4.27, 37.12], [-2.08, 5.28, 35.12], [-0.36, 4.28, 33.02], [-2.01, 5.29, 30.91], [-9.27, 4.95, 41.16], [-10.98, 5.98, 39.13], [-9.27, 4.95, 37.12], [-10.97, 5.97, 35.11], [-9.26, 4.97, 33.04], [-10.92, 6.0, 30.89], [-6.53, 5.63, 41.16], [-8.24, 6.66, 39.13], [-6.53, 5.63, 37.12], [-8.25, 6.66, 35.13], [-6.52, 5.62, 33.09], [-8.21, 6.74, 31.0], [-2.43, 0.85, 41.16], [-4.14, 1.87, 39.13], [-2.43, 0.85, 37.12], [-4.14, 1.88, 35.12], [-2.43, 0.83, 33.04], [-4.14, 1.84, 31.0], [-11.32, 1.53, 41.16], [-1.41, 2.56, 39.13], [-11.32, 1.53, 37.12], [-1.4, 2.55, 35.12], [-11.33, 1.52, 33.02], [-1.41, 2.51, 30.97], [-8.58, 2.22, 41.16], [-10.29, 3.24, 39.13], [-8.58, 2.22, 37.12], [-10.3, 3.25, 35.12], [-8.63, 2.23, 33.08], [-10.28, 3.29, 30.98], [-5.85, 2.9, 41.16], [-7.56, 3.92, 39.13], [-5.85, 2.9, 37.12], [-7.56, 3.93, 35.12], [-5.85, 2.9, 33.05], [-7.56, 3.96, 31.0], [-1.75, 9.73, 41.16], [-3.46, 10.76, 39.13], [-1.75, 9.74, 37.12], [-3.45, 10.76, 35.13], [-1.73, 9.73, 33.05], [-3.48, 10.68, 31.0], [-10.64, 10.42, 41.16], [-0.73, 11.44, 39.13], [-10.63, 10.42, 37.12], [-0.72, 11.45, 35.11], [-10.64, 10.44, 33.05], [-0.77, 11.42, 30.89], [-7.9, 11.1, 41.16], [-9.61, 0.51, 39.13], [-7.9, 11.1, 37.12], [-9.62, 0.52, 35.12], [-7.93, 11.11, 33.06], [-9.68, 0.51, 30.9], [-5.17, 0.16, 41.16], [-6.88, 1.19, 39.13], [-5.17, 0.17, 37.12], [-6.89, 1.19, 35.13], [-5.18, 0.18, 33.09], [-7.0, 1.27, 31.05], [-4.48, 9.05, 41.16], [-6.19, 10.08, 39.13], [-4.48, 9.05, 37.12], [-6.21, 10.08, 35.13], [-4.46, 9.08, 33.11], [-6.24, 10.03, 31.11]], "largest_force_eV_per_A": 0.036}, "notes_on_the_results": {"known_limit": "Against measurements of liquid metals on crystals with a gap, this method's works of separation did worse than predicting no change. They are those of ideal, clean faces, and can be many times the measured ones, above all on diamond, SiC and nitrides. ", "warnings": ["The Fermi level has reached r²SCAN's own conduction band, whose carriers hold it back, so the barriers are less sure. The edges are read just behind the relaxed atoms.", "A negative barrier's size isn't reliable, since the edges were corrected after the charge had settled, and the k-mesh misses the band's extremum. It means that there is little or no barrier, and that the other is about the gap."]}, "run_times": ["structure search with the learned potential PET-MAD and D3 (214 atoms): 357 s on 16 vCPUs (AMD EPYC).", "r²SCAN+rVV10 potentials and edges of a bulk crystal in our DFT code (14 atoms): 7 s on 16 vCPUs (AMD EPYC).", "HSE06 band edges of a bulk crystal in our DFT code (14 atoms): 17 s on 16 vCPUs (AMD EPYC).", "r²SCAN+rVV10 relaxation of a slab in our DFT code, 3 runs (102 to 214 atoms): 131 to 841 s each on 16 vCPUs (AMD EPYC, Intel Xeon).", "r²SCAN+rVV10 single point of a slab in our DFT code (214 atoms): 366 s on 60 vCPUs (AMD EPYC).", "r²SCAN+rVV10 single point of a slab in our DFT code, 2 runs (102 to 112 atoms): 100 to 275 s each on 16 vCPUs (AMD EPYC, Intel Xeon)."]}